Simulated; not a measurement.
{"series": "Competing phases: perovskite ATaO₃, stress-free", "what_changes": "A", "about": "These values are gathered from the members' own records, and the series may have further members that aren't given here. A pair of members is compared in the methods that have both. The methods disagree on it if two put it in opposite orders, each by more than any stated margin, and it's otherwise too close to tell if one is within that margin. Signs are counted likewise. A percentage is null where the mean size is within the margin. Agreement between methods doesn't show that they're right.", "quantities": [{"quantity": "the ilmenite-type phase's energy over the perovskite one's, in meV per formula unit", "methods_and_checks": ["DFT in VASP at 0 K, in small ordered cells, from structures that the learned potential PET-MAD proposed. Each functional has its own relaxations, but for HSE06, which is on the r²SCAN+rVV10 structures. For such cells it has no check against measurements."], "members": [{"member": "Ag", "note": "The ilmenite-type cell ends in another form in r²SCAN+rVV10 than in PBEsol and the LDA, so their values are for different structures, in which some distances differ by about 1.3 Å or more, even at one volume. The ilmenite-type cell is at the edge of what counts as that phase, since in PBEsol its bonds or its shape have changed by more than the search itself allowed.", "r²SCAN+rVV10": 214.3, "PBEsol": 54.2, "LDA": 147.5, "HSE06": 4.4}, {"member": "K", "r²SCAN+rVV10": 371.9, "PBEsol": 214.1, "LDA": 383.5, "HSE06": 81.5}, {"member": "Na", "r²SCAN+rVV10": 198.4, "PBEsol": 118.5, "LDA": 204.7, "HSE06": 65.1}, {"member": "Rb", "r²SCAN+rVV10": 56.5, "PBEsol": -58.1, "LDA": 141.6, "HSE06": -286.1}], "agreement": {"margin": 1.5, "all methods": {"on_each_member's_sign": {"agree": 3, "disagree": 1}, "on_each_pair's_order": {"agree": 5, "disagree": 1}}, "PBEsol against r²SCAN+rVV10": {"on_each_member's_sign": {"agree": 3, "disagree": 1}, "on_each_pair's_order": {"agree": 5, "disagree": 1}, "mean_difference": -128.0, "mean_absolute_difference_as_percent_of_the_mean_size": 60.9, "mean_absolute_difference_in_changes_between_members_as_percent_of_their_mean_size": 29.5}, "LDA against r²SCAN+rVV10": {"on_each_member's_sign": {"agree": 4, "disagree": 0}, "on_each_pair's_order": {"agree": 5, "disagree": 1}, "mean_difference": 9.05, "mean_absolute_difference_as_percent_of_the_mean_size": 20.2, "mean_absolute_difference_in_changes_between_members_as_percent_of_their_mean_size": 47.9}, "HSE06 against r²SCAN+rVV10": {"on_each_member's_sign": {"agree": 3, "disagree": 1}, "on_each_pair's_order": {"agree": 5, "disagree": 1}, "mean_difference": -244.0, "mean_absolute_difference_as_percent_of_the_mean_size": 116.1, "mean_absolute_difference_in_changes_between_members_as_percent_of_their_mean_size": 73.6}}}, {"quantity": "the 4H hexagonal phase's energy over the perovskite one's, in meV per formula unit", "methods_and_checks": ["DFT in VASP at 0 K, in small ordered cells, from structures that the learned potential PET-MAD proposed. Each functional has its own relaxations, but for HSE06, which is on the r²SCAN+rVV10 structures. For such cells it has no check against measurements."], "members": [{"member": "Ag", "r²SCAN+rVV10": 589.6, "PBEsol": 341.4, "LDA": 425.8, "HSE06": 328.7}, {"member": "K", "r²SCAN+rVV10": 671.9, "PBEsol": 560.4, "LDA": 727.4, "HSE06": 490.8}, {"member": "Na", "r²SCAN+rVV10": 740.1, "PBEsol": 609.3, "LDA": 710.9, "HSE06": 586.9}, {"member": "Rb", "r²SCAN+rVV10": 321.9, "PBEsol": 263.7, "LDA": 429.6, "HSE06": 134.3}], "agreement": {"margin": 1.5, "all methods": {"on_each_member's_sign": {"agree": 4, "disagree": 0}, "on_each_pair's_order": {"agree": 4, "disagree": 2}}, "PBEsol against r²SCAN+rVV10": {"on_each_member's_sign": {"agree": 4, "disagree": 0}, "on_each_pair's_order": {"agree": 6, "disagree": 0}, "mean_difference": -137.0, "mean_absolute_difference_as_percent_of_the_mean_size": 23.6, "mean_absolute_difference_in_changes_between_members_as_percent_of_their_mean_size": 44.1}, "LDA against r²SCAN+rVV10": {"on_each_member's_sign": {"agree": 4, "disagree": 0}, "on_each_pair's_order": {"agree": 4, "disagree": 2}, "mean_difference": -7.45, "mean_absolute_difference_as_percent_of_the_mean_size": 15.3, "mean_absolute_difference_in_changes_between_members_as_percent_of_their_mean_size": 67.3}, "HSE06 against r²SCAN+rVV10": {"on_each_member's_sign": {"agree": 4, "disagree": 0}, "on_each_pair's_order": {"agree": 6, "disagree": 0}, "mean_difference": -196.0, "mean_absolute_difference_as_percent_of_the_mean_size": 33.7, "mean_absolute_difference_in_changes_between_members_as_percent_of_their_mean_size": 24.7}}}, {"quantity": "the defect-pyrochlore phase's energy over the perovskite one's, in meV per formula unit", "methods_and_checks": ["DFT in VASP at 0 K, in small ordered cells, from structures that the learned potential PET-MAD proposed. Each functional has its own relaxations, but for HSE06, which is on the r²SCAN+rVV10 structures. For such cells it has no check against measurements."], "members": [{"member": "Ag", "r²SCAN+rVV10": 368.9, "PBEsol": 281.8, "LDA": 431.7, "HSE06": 137.4}, {"member": "K", "r²SCAN+rVV10": 339.4, "PBEsol": 220.4, "LDA": 344.3, "HSE06": 109.3}, {"member": "Na", "r²SCAN+rVV10": 644.6, "PBEsol": 488.7, "LDA": 621.1, "HSE06": 414.5}, {"member": "Rb", "r²SCAN+rVV10": 26.6, "PBEsol": -44.9, "LDA": 77.0, "HSE06": -211.8}], "agreement": {"margin": 1.5, "all methods": {"on_each_member's_sign": {"agree": 3, "disagree": 1}, "on_each_pair's_order": {"agree": 6, "disagree": 0}}, "PBEsol against r²SCAN+rVV10": {"on_each_member's_sign": {"agree": 3, "disagree": 1}, "on_each_pair's_order": {"agree": 6, "disagree": 0}, "mean_difference": -108.0, "mean_absolute_difference_as_percent_of_the_mean_size": 31.4, "mean_absolute_difference_in_changes_between_members_as_percent_of_their_mean_size": 15.1}, "LDA against r²SCAN+rVV10": {"on_each_member's_sign": {"agree": 4, "disagree": 0}, "on_each_pair's_order": {"agree": 6, "disagree": 0}, "mean_difference": 23.7, "mean_absolute_difference_as_percent_of_the_mean_size": 10.3, "mean_absolute_difference_in_changes_between_members_as_percent_of_their_mean_size": 16.2}, "HSE06 against r²SCAN+rVV10": {"on_each_member's_sign": {"agree": 3, "disagree": 1}, "on_each_pair's_order": {"agree": 6, "disagree": 0}, "mean_difference": -233.0, "mean_absolute_difference_as_percent_of_the_mean_size": 67.4, "mean_absolute_difference_in_changes_between_members_as_percent_of_their_mean_size": 1.4}}}]}